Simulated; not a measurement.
{"formula": "TlAsP2Se6", "space_group": "P2_1", "property": "Bader charges", "method": {"name": "r²SCAN+rVV10, with Bader's analysis of the density", "program": "our DFT code", "known_error": "In our tests on over 100 crystals, our DFT code's and VASP's mean charges of an element differed by 0.01 e in the median, and by about 0.3 e at most, in perchlorates, where our DFT code's match a calculation with all the electrons."}, "notes": ["Sites are numbered by element in the order of the structure's list, and are given only where an element's atoms differ by 0.05 e or more.", "A Bader charge is not an oxidation state: in a salt it's usually smaller, and in an alloy it also counts how the atoms share the space.", "Our own script averages the atoms' charges, and gives any maximum of the density on a bond between two like atoms of a non-metal or metalloid to those atoms.", "The values leave out spin–orbit coupling.", "The remaining notes are on the crystal's structure and ground state.", "The gap in r²SCAN+rVV10 is typically 20 to 30% too narrow, by our tests."], "structure": {"cell": {"a": 6.77, "b": 7.935, "c": 9.944, "beta": 90.84}, "sites": [["Tl", "2a", 0.1769, 0, 0.0023], ["As", "2a", 0.35, 0.6834, 0.4864], ["P", "2a", 0.1916, 0.2979, 0.3238], ["P", "2a", 0.3, 0.5083, 0.1916], ["Se", "2a", 0.0792, 0.701, 0.762], ["Se", "2a", 0.0872, 0.7064, 0.2244], ["Se", "2a", 0.1519, 0.427, 0.5247], ["Se", "2a", 0.3437, 0.4102, -0.0046], ["Se", "2a", 0.4144, 0.0906, 0.3308], ["Se", "2a", 0.4276, 0.0747, 0.6879]], "relaxed_in": "r²SCAN+rVV10", "starting_structure": "a guess, made by putting other elements into another crystal's structure, and relaxing or resizing it with learned potentials"}, "values": {"mean_charges_e": {"Tl": 0.59, "As": 0.62, "P": 0.41, "Se": -0.34}, "charges_of_unlike_sites_e": {"P1": 0.37, "P2": 0.45, "Se1": -0.38, "Se2": -0.42, "Se3": -0.23, "Se4": -0.42, "Se5": -0.3, "Se6": -0.28}, "mean_basin_volumes_Å3": {"Tl": 29.7, "As": 20.7, "P": 15.0, "Se": 31.1}}, "ground_state": {"method": "r²SCAN+rVV10", "program": "our DFT code", "energy_above_hull_meV_per_atom": 0, "magnetic_order": "none"}, "run_times": {"this_property": ["Our DFT code, r²SCAN+rVV10 single point with Bader charges (20 atoms, 72 k-points): 46 s on 16 vCPUs (Intel Xeon)."]}}